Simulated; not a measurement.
{"formula": "La3CBi", "space_group": "Pnma", "property": "plasma frequency and Fermi velocity", "method": {"name": "r²SCAN+rVV10", "program": "The DFT code and BoltzTraP2 26.3.1", "known_error": "In our tests on 28 metals, its plasma frequencies missed the measured ones by 13% in the median and were mostly too high, most of all in the magnets Fe and FeSn, at 1.7 and 2.6 times the measured."}, "notes": ["BoltzTraP2 interpolated the bands from 1235 irreducible k-points. The sums over the Fermi surface are at 300 K, without spin–orbit coupling. The plasma frequency is Drude's, unscreened. All electrons are taken to have one mean free path λ, which isn't calculated. Correlations that make electrons heavier are left out."], "structure": {"cell": {"a": 8.692, "b": 4.23, "c": 15.323}, "sites": [["La", "4c", 0.0238, 0.25, 0.0986], ["La", "4c", 0.1797, 0.25, 0.5034], ["La", "4c", 0.2876, 0.25, 0.7997], ["C", "4c", 0.1515, 0.25, 0.94], ["Bi", "4c", 0.4154, 0.25, 0.17]], "relaxed_in": "r²SCAN+rVV10", "starting_structure": "a guess, made by putting other elements into another crystal's structure, and relaxing or resizing it with learned potentials"}, "values": {"plasma_frequency_eV": 0.89, "rms_fermi_velocity_1e5_m_per_s": 1.77, "resistivity_times_mean_free_path_1e-16_ohm_m2": 129, "lowest_plasma_frequency_eV": 0.72, "highest_plasma_frequency_eV": 1.07, "resistivity_times_mean_free_path_along_best_axis_1e-16_ohm_m2": 96.3, "resistivity_times_mean_free_path_along_worst_axis_1e-16_ohm_m2": 166}, "ground_state": {"method": "r²SCAN+rVV10", "program": "dft", "energy_above_hull_meV_per_atom": 0, "magnetic_order": "none"}, "notes_on_the_results": {"notes": ["The plasma frequency is 1.07 eV along b, 0.84 along a and 0.72 along c, with a root mean square of 0.89. On their own k-mesh, these sums have 0.27 states per eV and atom at the Fermi level.", "The resistivity times λ is 96.3 × 10⁻¹⁶ Ω m² along b, 144 along a and 166 along c, with a harmonic mean of 129."]}, "run_times": {"this_property": ["r²SCAN+rVV10 single point with band energies, 10 runs (20 atoms, 84 k-points): from 26 s (bands at 38 k-points) to 1.8 min (bands at 617 k-points) on 16 vCPUs (AMD EPYC), summing to 11 min.", "BoltzTraP2, band interpolation and Boltzmann transport, 5 runs (20 atoms, 12 bands): from 2 s (38 irreducible k-points) to 10 s (1,235 irreducible k-points) on 4 vCPUs (AMD EPYC), summing to 23 s.", "Together these used 3.1 vCPU-hours."]}}